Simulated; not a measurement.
{"material": "amorphous Al₅₃Si₃₁La₁₆ oxide", "family": "silicate, aluminate and oxynitride glasses", "design": {"Al": 53, "Mg": 0, "Sr": 0, "La": 16, "Y": 0, "Sc": 0, "Ta": 0, "Ti": 0, "nitrogen": 0}, "nominal_atomic_percent": {"Al": 19.96, "Si": 11.68, "La": 6.03, "O": 62.34}, "method": "One small cell of this glass, which a learned potential quenched from the melt. r²SCAN in the DFT code relaxed the atoms without spin, in a cell whose volume the potential had set, and HSE06 was run on the result. A gap lies between a cell's highest filled and lowest empty levels at Γ, so tail and defect states count. The formation energy is from the elements' crystals and O₂ and N₂ molecules, with no correction. The quench is many orders of magnitude faster than any real melt's, and the glass has no hydrogen or pores, so a deposited film may be denser or lighter. This composition may crystallise or unmix when it is really melted.", "check_against_measurements": "None of these values has been checked against measurements.", "atoms_in_the_cell": {"Al": 15, "La": 5, "O": 48, "Si": 9}, "shows_crystalline_order": false, "formation_energy_ev_per_atom": -3.164, "r2scan_gap_ev": 4.602, "hse06_gap_ev": 5.767, "relaxation": {"converged": true, "steps": 7, "energy_change_ev": -0.099, "largest_force_left_ev_per_angstrom": 0.058}, "structure_from_the_learned_potential": {"cubic_cell_side_angstrom": 10.13, "positions_angstrom": {"Al": [[3.763, 5.585, 9.336], [8.922, 8.014, 2.325], [2.156, 1.763, 9.387], [7.616, 2.623, 1.193], [10.108, 7.369, 9.725], [9.173, 8.564, 5.475], [7.914, 1.834, 8.291], [1.273, 4.627, 0.857], [1.289, 3.118, 4.018], [1.138, 4.56, 8.437], [9.066, 4.838, 2.946], [8.43, 2.813, 5.295], [5.87, 0.845, 1.93], [8.953, 0.781, 3.379], [5.207, 2.867, 9.486]], "La": [[3.085, 0.512, 4.954], [5.959, 5.697, 3.018], [7.787, 4.83, 8.37], [2.86, 8.031, 1.382], [4.335, 3.519, 6.617]], "O": [[8.605, 2.833, 7.022], [1.296, 3.307, 9.747], [4.17, 4.966, 4.685], [5.084, 1.302, 5.974], [0.3, 5.589, 9.71], [5.296, 7.046, 1.141], [5.004, 8.174, 6.582], [2.163, 2.179, 2.804], [0.188, 9.503, 6.365], [0.217, 7.812, 1.271], [6.61, 3.198, 4.893], [9.836, 6.983, 5.412], [9.062, 4.553, 4.777], [6.373, 7.259, 4.52], [7.563, 8.515, 1.341], [8.441, 6.419, 2.805], [7.724, 4.002, 2.218], [3.671, 7.253, 8.713], [7.704, 1.021, 4.879], [2.8, 4.803, 8.039], [5.246, 4.647, 9.413], [8.12, 0.109, 8.41], [5.263, 1.083, 3.538], [2.298, 9.723, 2.953], [6.31, 2.61, 8.152], [0.032, 0.73, 2.084], [3.006, 6.912, 3.404], [0.055, 4.977, 7.131], [8.329, 2.789, 9.759], [2.268, 0.647, 0.603], [7.611, 8.367, 6.62], [6.287, 8.469, 9.132], [0.977, 8.412, 8.767], [6.494, 5.934, 6.882], [3.734, 2.245, 8.853], [7.621, 1.162, 2.193], [2.825, 6.794, 6.119], [1.466, 5.039, 4.801], [2.4, 2.591, 5.373], [9.012, 9.111, 3.786], [0.537, 4.325, 2.422], [2.71, 9.202, 7.054], [1.255, 0.941, 8.163], [2.77, 5.551, 0.687], [8.585, 7.438, 8.84], [5.829, 2.29, 0.888], [5.171, 9.595, 1.155], [9.822, 2.218, 4.262]], "Si": [[2.908, 5.984, 4.694], [7.683, 8.707, 8.32], [6.132, 8.358, 0.647], [6.166, 1.61, 4.81], [0.046, 5.467, 5.605], [1.622, 0.823, 2.074], [3.554, 7.787, 7.196], [6.318, 7.336, 6.104], [1.161, 9.565, 7.652]]}}, "structure_relaxed_by_dft": {"cubic_cell_side_angstrom": 10.13, "positions_angstrom": {"Al": [[3.757, 5.585, 9.328], [8.96, 8.015, 2.338], [2.148, 1.771, 9.389], [7.656, 2.598, 1.166], [10.124, 7.391, 9.745], [9.144, 8.558, 5.506], [7.914, 1.824, 8.275], [1.29, 4.641, 0.863], [1.285, 3.109, 4.024], [1.127, 4.584, 8.441], [9.094, 4.832, 2.924], [8.42, 2.814, 5.275], [5.885, 0.846, 1.916], [8.953, 0.769, 3.385], [5.19, 2.86, 9.485]], "La": [[3.095, 0.533, 4.927], [5.976, 5.631, 3.039], [7.709, 4.819, 8.375], [2.874, 8.037, 1.376], [4.317, 3.562, 6.614]], "O": [[8.575, 2.836, 7.004], [1.298, 3.324, 9.748], [4.144, 4.993, 4.658], [5.069, 1.375, 5.946], [0.318, 5.608, 9.727], [5.343, 7.023, 1.178], [4.975, 8.187, 6.532], [2.177, 2.114, 2.878], [0.132, 9.481, 6.44], [0.261, 7.8, 1.296], [6.614, 3.223, 4.824], [9.801, 6.974, 5.448], [9.067, 4.552, 4.76], [6.396, 7.242, 4.517], [7.617, 8.523, 1.329], [8.466, 6.411, 2.793], [7.769, 4.002, 2.164], [3.68, 7.244, 8.687], [7.685, 1.035, 4.879], [2.786, 4.816, 8.033], [5.244, 4.645, 9.394], [8.096, 0.096, 8.416], [5.26, 1.094, 3.515], [2.31, 9.69, 2.938], [6.321, 2.644, 8.162], [0.038, 0.703, 2.097], [2.965, 6.927, 3.385], [0.04, 4.959, 7.134], [8.363, 2.774, 9.733], [2.271, 0.674, 0.615], [7.573, 8.337, 6.641], [6.298, 8.417, 9.159], [1.027, 8.437, 8.832], [6.395, 5.912, 6.865], [3.718, 2.266, 8.844], [7.632, 1.157, 2.191], [2.818, 6.814, 6.103], [1.457, 5.06, 4.805], [2.388, 2.619, 5.402], [9.02, 9.103, 3.813], [0.576, 4.298, 2.435], [2.691, 9.213, 7.049], [1.247, 0.949, 8.163], [2.787, 5.553, 0.69], [8.621, 7.46, 8.838], [5.856, 2.291, 0.873], [5.202, 9.577, 1.156], [9.806, 2.215, 4.254]], "Si": [[2.891, 6.014, 4.68], [7.674, 8.692, 8.338], [6.168, 8.335, 0.68], [6.157, 1.637, 4.778], [0.032, 5.461, 5.604], [1.626, 0.797, 2.087], [3.535, 7.807, 7.184], [6.285, 7.327, 6.093], [1.16, 9.562, 7.684]]}}, "run_times": ["a learned potential's quench at 7 K/ps in LAMMPS, 4 melts to a run, 4 runs (401 atoms): 3,512 to 3,620 s each on 4 vCPUs (AMD EPYC).", "a learned potential's quench of 6 small cells in LAMMPS (77 atoms): 250 s on 4 vCPUs (AMD EPYC).", "r²SCAN relaxation, 6 runs (77 to 82 atoms): 21 to 56 s each on 16 vCPUs (AMD EPYC, Intel Xeon).", "r²SCAN single point, 6 runs (77 to 82 atoms): 7 to 12 s each on 16 vCPUs (AMD EPYC, Intel Xeon).", "HSE06 single point, 6 runs (77 to 82 atoms): 16 to 21 s each on 16 vCPUs (AMD EPYC)."]}